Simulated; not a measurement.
{"material": "P4mm PbTiO₃(100) on Pm-3m BaZrO₃(110)", "family": "junctions of semiconductors and insulators", "design": {"substrate": "BaZrO3", "film": "PbTiO3", "fit": 1}, "method": "One abrupt interface between two stoichiometric slabs in vacuum, at 0 K, with the film strained to the substrate. Indices are on the axes of each space group's standard setting. Each crystal was relaxed beforehand in r²SCAN+rVV10 in VASP. The learned potential PET-MAD ranked its faces and endings, and with D3 chose the arrangement, and but for magnetic metals and some other magnets set the film's thinning and inner displacements and each slab's far face, which DFT holds as they are. r²SCAN+rVV10 in our DFT code (PAW, 480 eV, dipole correction) relaxed up to 6 Å on each side of the interface, and the same atoms of each slab alone, for up to three pairs of endings. The values are those of the pair with the highest work of separation less the cost of its two cuts, which is the potential's less what the bare slabs gain in DFT. Band edges are those of the unstrained bulk crystals in HSE06, plus any spin–orbit shift from r²SCAN in VASP, lined up by the atoms' potentials in each slab's middle, and followed to the interface along any field there.", "check_against_measurements": {"summary": "The valence offsets were compared with published measurements on 103 pairs, whatever face was measured, and the conduction offsets on 40, many of them derived from measured gaps. They were 0.91 and 0.93 eV off (root mean square). Half of the valence offsets were within 0.38 eV, but 19 missed by over 1 eV, and the worst by 3.9 eV. Sorted afterwards, those with a face that is said to be made neutral by a partly filled plane, or with a warning of a field, did no better than predicting no change, and those with a gap of over 6 eV were about 1.2 eV off. The work and the dipole are unchecked. About a fifth of the library was added after this comparison: most of its magnets, ordered alloys and semimetals, every crystal of over 24 atoms, and those with Pr, Nd or a noble gas.", "properties": {"valence offset": {"bar": "missed, with a mean error in a change of 0.92 eV, against a bar of 0.35 and 1.76 for predicting no change", "least_change_taken_as_resolved": "0.95 eV"}, "conduction offset": {"bar": "missed, with a mean error in a change of 0.70 eV, against a bar of 0.35 and 1.42 for predicting no change", "least_change_taken_as_resolved": "0.95 eV"}}}, "warnings": ["Nothing tests how far the two crystals would react in time, or whether this interface could be grown. Other faces, endings or oxygen contents can give very different values."], "caution": "Some of these results are doubtful; see the notes after them.", "substrate": {"formula": "BaZrO3", "space_group": "Pm-3m", "lattice_lengths_A": [4.195, 4.195, 4.195], "face": "(110)", "cells_in_the_ending": 1, "outer_planes_before_relaxing": "O, BaZrO at 1.5 Å, O₂ at 3.0 Å (the cut goes through a plane of O₂, and leaves it partly filled, with O)", "on_the_relaxed_bare_face": "each element's outermost atom lies at a depth of 0.0 Å for O, 1.0 Å for Ba and 1.1 Å for Zr", "hse06_gap_eV": 4.68, "r2scan_rvv10_gap_without_spin_orbit_coupling_eV": 3.74, "spin_orbit_coupling_included": true, "bare_ionisation_energy_eV": 7.0, "bare_electron_affinity_eV": 2.32}, "film": {"formula": "PbTiO3", "space_group": "P4mm", "lattice_lengths_A": [3.895, 3.895, 4.133], "face": "(100)", "cells_in_the_ending": 1, "outer_planes_before_relaxing": "TiO₂, PbO at 1.9 Å", "on_the_relaxed_bare_face": "each element's outermost atom lies at a depth of 0.0 Å for O, 0.2 Å for Ti and 1.8 Å for Pb", "note": "The lattice lengths are the unstrained crystal's, and the bare levels the strained film's.", "hse06_gap_eV": 2.86, "r2scan_rvv10_gap_without_spin_orbit_coupling_eV": 2.0, "spin_orbit_coupling_included": true, "bare_ionisation_energy_eV": 6.07, "bare_electron_affinity_eV": 3.22}, "fit": "3 cells of PbTiO₃(100) on 2 of BaZrO₃(110), with [001] along [001], in 49.8 Å² and 145 atoms; the film is strained by +1.5% and +1.5% in the plane and −0.9% along its normal", "values": {"valence_offset_eV": 0.65, "conduction_offset_eV": -1.17, "work_of_separation_J_per_m2": 2.1, "shortest_distance_across_A": 1.84, "interface_dipole_eV": -0.28, "alignment": "straddling (type I), with the lower conduction edge in PbTiO₃ and the higher valence edge in PbTiO₃"}, "standard_errors": {}, "definitions": {"valence_offset_eV": "The film's valence edge less the substrate's.", "conduction_offset_eV": "The film's conduction edge less the substrate's.", "work_of_separation_J_per_m2": "The energy to part the interface into two relaxed slabs, with the film still strained.", "shortest_distance_across_A": "The shortest distance between an atom of the substrate and one of the film.", "interface_dipole_eV": "How far joining raises the film's levels against the substrate's, from where a common vacuum level puts them."}, "search": ["the learned potential PET-MAD, with D3's dispersion, relaxed 32 placings of 2 pairs of endings, and has a work of separation of 2.15 J/m² for this one", "BaZrO₃ ends, before relaxing and in one cell of its face, in O, BaZrO at 1.5 Å, O₂ at 3.0 Å (the cut goes through a plane of O₂, and leaves it partly filled, with O)", "PbTiO₃ ends, before relaxing and in one cell of its face, in TiO₂, PbO at 1.9 Å"], "other_endings": [], "bonding": "shortest distance across 1.84 Å (Ti–O, the film's atom first); contacts within 1.17 times their covalent radii and 0.7 Å of both atoms' shortest: Ti–O 4.0 per nm² at 1.84 Å, O–Zr 4.0 per nm² at 2.06–2.43 Å, O–Ba 4.0 per nm² at 2.73–2.88 Å", "structure": {"cell_A": [[4.195, 0.0, 0.0], [0.0, 11.864, 0.0], [0.0, 0.0, 53.76]], "symbols": "O Ba Zr O O O Ba Zr O O O Ba Zr O O O Ba Zr O O O Ba Zr O O O Ba Zr O O O Ba Zr O O O Ba Zr O O O Ba Zr O O O Ba Zr O O O Ba Zr O O O Ba Zr O O O Ba Zr O O O Ba Zr O O Pb O Ti O O Pb O Ti O O Pb O Ti O O Pb O Ti O O Pb O Ti O O Pb O Ti O O Pb O Ti O O Pb O Ti O O Pb O Ti O O Pb O Ti O O Pb O Ti O O Pb O Ti O O Pb O Ti O O Pb O Ti O O Pb O Ti O O", "substrate_atoms": 70, "positions_from_the_learned_potential_A": [[2.1, 4.79, 7.37], [0.0, 0.05, 8.36], [2.1, 3.19, 8.43], [0.0, 2.8, 8.31], [2.1, 1.33, 9.75], [2.1, 4.26, 10.08], [0.0, 2.97, 11.41], [2.1, 0.04, 11.36], [0.0, 11.85, 11.36], [2.1, 4.45, 12.86], [2.1, 1.48, 12.86], [0.0, 0.0, 14.35], [2.1, 2.97, 14.35], [0.0, 2.97, 14.35], [2.1, 1.48, 15.83], [2.1, 4.45, 15.83], [0.0, 2.97, 17.31], [2.1, 0.0, 17.31], [0.0, 0.0, 17.31], [2.1, 4.45, 18.79], [2.1, 1.48, 18.79], [0.0, 0.0, 20.28], [2.1, 2.97, 20.28], [0.0, 2.97, 20.28], [2.1, 1.48, 21.76], [2.1, 4.45, 21.76], [4.19, 2.96, 23.27], [2.1, 0.03, 23.28], [0.0, 11.86, 23.25], [2.1, 4.42, 24.67], [2.1, 1.49, 24.76], [4.16, 0.05, 26.47], [2.09, 3.05, 26.21], [0.0, 3.06, 26.09], [2.11, 4.74, 27.64], [2.1, 10.72, 7.37], [0.0, 5.99, 8.36], [2.1, 9.12, 8.43], [0.0, 8.73, 8.31], [2.1, 7.27, 9.75], [2.1, 10.19, 10.08], [0.0, 8.91, 11.41], [2.1, 5.97, 11.36], [0.0, 5.91, 11.36], [2.1, 10.38, 12.86], [2.1, 7.42, 12.86], [0.0, 5.93, 14.35], [2.1, 8.9, 14.35], [0.0, 8.9, 14.35], [2.1, 7.42, 15.83], [2.1, 10.38, 15.83], [0.0, 8.9, 17.31], [2.1, 5.93, 17.31], [0.0, 5.93, 17.31], [2.1, 10.38, 18.79], [2.1, 7.42, 18.79], [0.0, 5.93, 20.28], [2.1, 8.9, 20.28], [0.0, 8.9, 20.28], [2.1, 7.42, 21.76], [2.1, 10.38, 21.76], [0.01, 8.94, 23.2], [2.09, 5.92, 23.22], [4.19, 5.94, 23.2], [2.11, 10.26, 24.64], [2.09, 7.23, 24.85], [4.17, 5.92, 26.15], [2.12, 8.87, 26.09], [0.0, 8.74, 26.03], [2.05, 10.38, 27.46], [3.65, 3.64, 46.37], [2.3, 1.7, 46.39], [1.89, 1.69, 44.56], [0.12, 1.72, 44.56], [2.26, 3.68, 44.53], [3.82, 3.61, 42.56], [2.27, 1.72, 42.58], [1.9, 1.62, 40.67], [0.14, 1.75, 40.67], [2.24, 3.69, 40.67], [3.84, 3.57, 38.74], [2.26, 1.73, 38.74], [1.9, 1.62, 36.81], [0.14, 1.75, 36.81], [2.24, 3.69, 36.81], [3.84, 3.57, 34.88], [2.26, 1.73, 34.88], [1.91, 1.64, 32.96], [0.13, 1.8, 32.9], [2.27, 3.74, 32.99], [4.01, 3.5, 31.08], [2.17, 2.09, 31.07], [1.84, 1.33, 29.34], [0.04, 1.53, 29.42], [2.12, 1.5, 27.56], [3.65, 11.55, 46.37], [2.3, 9.61, 46.39], [1.89, 9.6, 44.56], [0.12, 9.63, 44.56], [2.26, 11.59, 44.53], [3.82, 11.52, 42.56], [2.27, 9.63, 42.58], [1.9, 9.53, 40.67], [0.14, 9.66, 40.67], [2.24, 11.6, 40.67], [3.84, 11.48, 38.74], [2.26, 9.64, 38.74], [1.9, 9.53, 36.81], [0.14, 9.66, 36.81], [2.24, 11.6, 36.81], [3.84, 11.48, 34.88], [2.26, 9.64, 34.88], [1.91, 9.47, 32.95], [0.13, 9.54, 33.0], [2.16, 11.62, 32.92], [3.99, 11.3, 31.06], [2.2, 9.3, 31.06], [1.82, 9.56, 29.1], [0.06, 9.58, 29.3], [2.05, 11.47, 29.75], [3.65, 7.59, 46.37], [2.3, 5.65, 46.39], [1.89, 5.64, 44.56], [0.12, 5.68, 44.56], [2.26, 7.63, 44.53], [3.82, 7.57, 42.56], [2.27, 5.67, 42.58], [1.9, 5.58, 40.67], [0.14, 5.7, 40.67], [2.24, 7.65, 40.67], [3.84, 7.53, 38.74], [2.26, 5.69, 38.74], [1.9, 5.58, 36.81], [0.14, 5.7, 36.81], [2.24, 7.65, 36.81], [3.84, 7.53, 34.88], [2.26, 5.69, 34.88], [1.93, 5.6, 32.93], [0.15, 5.64, 32.9], [2.23, 7.58, 33.05], [3.97, 7.53, 31.05], [2.19, 5.78, 30.87], [1.88, 6.0, 28.96], [0.1, 6.02, 29.02], [2.1, 7.77, 28.25]], "relaxed_positions_A": [[2.1, 4.79, 7.37], [0.0, 0.05, 8.36], [2.1, 3.19, 8.43], [0.0, 2.8, 8.31], [2.1, 1.33, 9.75], [2.1, 4.26, 10.08], [0.0, 2.97, 11.41], [2.1, 0.04, 11.36], [0.0, 11.85, 11.36], [2.1, 4.45, 12.86], [2.1, 1.48, 12.86], [0.0, 0.0, 14.35], [2.1, 2.97, 14.35], [0.0, 2.97, 14.35], [2.1, 1.48, 15.83], [2.1, 4.45, 15.83], [0.0, 2.97, 17.31], [2.1, 0.0, 17.31], [0.0, 0.0, 17.31], [2.1, 4.45, 18.79], [2.1, 1.48, 18.79], [0.0, 0.0, 20.28], [2.1, 2.97, 20.28], [0.0, 2.97, 20.28], [2.1, 1.48, 21.76], [2.1, 4.45, 21.76], [4.19, 2.95, 23.26], [2.1, 0.03, 23.27], [0.0, 11.86, 23.26], [2.1, 4.42, 24.67], [2.1, 1.49, 24.76], [4.16, 0.04, 26.47], [2.09, 3.04, 26.2], [0.0, 3.06, 26.1], [2.11, 4.74, 27.63], [2.1, 10.72, 7.37], [0.0, 5.99, 8.36], [2.1, 9.12, 8.43], [0.0, 8.73, 8.31], [2.1, 7.27, 9.75], [2.1, 10.19, 10.08], [0.0, 8.91, 11.41], [2.1, 5.97, 11.36], [0.0, 5.91, 11.36], [2.1, 10.38, 12.86], [2.1, 7.42, 12.86], [0.0, 5.93, 14.35], [2.1, 8.9, 14.35], [0.0, 8.9, 14.35], [2.1, 7.42, 15.83], [2.1, 10.38, 15.83], [0.0, 8.9, 17.31], [2.1, 5.93, 17.31], [0.0, 5.93, 17.31], [2.1, 10.38, 18.79], [2.1, 7.42, 18.79], [0.0, 5.93, 20.28], [2.1, 8.9, 20.28], [0.0, 8.9, 20.28], [2.1, 7.42, 21.76], [2.1, 10.38, 21.76], [0.01, 8.93, 23.19], [2.09, 5.92, 23.21], [4.19, 5.95, 23.21], [2.11, 10.26, 24.64], [2.09, 7.22, 24.85], [4.17, 5.91, 26.15], [2.12, 8.87, 26.09], [0.0, 8.75, 26.02], [2.05, 10.38, 27.46], [3.66, 3.64, 46.37], [2.31, 1.7, 46.39], [1.9, 1.69, 44.56], [0.13, 1.72, 44.56], [2.27, 3.68, 44.53], [3.82, 3.61, 42.55], [2.28, 1.72, 42.58], [1.91, 1.62, 40.67], [0.15, 1.75, 40.67], [2.24, 3.69, 40.67], [3.84, 3.57, 38.74], [2.27, 1.73, 38.74], [1.91, 1.62, 36.81], [0.15, 1.75, 36.81], [2.24, 3.69, 36.81], [3.84, 3.57, 34.88], [2.27, 1.73, 34.88], [1.92, 1.64, 32.95], [0.13, 1.79, 32.9], [2.27, 3.74, 33.0], [4.01, 3.52, 31.07], [2.16, 2.1, 31.06], [1.84, 1.33, 29.33], [0.03, 1.5, 29.41], [2.12, 1.49, 27.55], [3.66, 11.55, 46.37], [2.31, 9.61, 46.39], [1.9, 9.6, 44.56], [0.13, 9.63, 44.56], [2.27, 11.59, 44.53], [3.82, 11.52, 42.55], [2.28, 9.63, 42.58], [1.91, 9.53, 40.67], [0.15, 9.66, 40.67], [2.24, 11.6, 40.67], [3.84, 11.48, 38.74], [2.27, 9.64, 38.74], [1.91, 9.53, 36.81], [0.15, 9.66, 36.81], [2.24, 11.6, 36.81], [3.84, 11.48, 34.88], [2.27, 9.64, 34.88], [1.92, 9.47, 32.95], [0.13, 9.55, 32.99], [2.16, 11.63, 32.9], [4.0, 11.32, 31.06], [2.2, 9.28, 31.06], [1.83, 9.56, 29.1], [0.06, 9.57, 29.3], [2.03, 11.47, 29.75], [3.66, 7.59, 46.37], [2.31, 5.66, 46.39], [1.9, 5.64, 44.56], [0.13, 5.68, 44.56], [2.27, 7.64, 44.53], [3.82, 7.57, 42.55], [2.28, 5.68, 42.58], [1.91, 5.58, 40.67], [0.15, 5.71, 40.67], [2.24, 7.65, 40.67], [3.84, 7.53, 38.74], [2.27, 5.69, 38.74], [1.91, 5.58, 36.81], [0.15, 5.71, 36.81], [2.24, 7.65, 36.81], [3.84, 7.53, 34.88], [2.27, 5.69, 34.88], [1.93, 5.6, 32.93], [0.15, 5.64, 32.9], [2.23, 7.59, 33.05], [3.98, 7.54, 31.05], [2.19, 5.77, 30.88], [1.88, 5.99, 28.97], [0.1, 6.0, 29.02], [2.1, 7.76, 28.25]], "largest_force_eV_per_A": 0.012}, "notes_on_the_results": {"warnings": ["BaZrO₃'s bare levels, and so the dipole, are those of its partly filled plane, and may be far from a real surface's. So may the line-up, where the crystals hardly bond.", "The joined cell has rearranged, moving an atom of O in PbTiO₃ by 2.7 Å, and another search could end elsewhere.", "The crystals have begun to react or mix, and the values include that. These atoms have lost at least half of their shortest bonds to their own crystal, and are bonded to the other: 1 O of PbTiO₃ (from Ti to Zr)."]}, "run_times": ["structure search with the learned potential PET-MAD and D3 (145 atoms): 322 s on 16 vCPUs (AMD EPYC).", "r²SCAN+rVV10 potentials and edges of a bulk crystal in our DFT code, 2 runs (5 atoms): 4 to 5 s each on 16 vCPUs (AMD EPYC).", "HSE06 band edges of a bulk crystal in our DFT code, 2 runs (5 atoms): 5 to 10 s each on 16 vCPUs (AMD EPYC).", "r²SCAN+rVV10 relaxation of a slab in our DFT code, 3 runs (70 to 145 atoms): 45 to 386 s each on 16 vCPUs (AMD EPYC, Intel Xeon).", "r²SCAN+rVV10 single point of a slab in our DFT code, 3 runs (70 to 145 atoms): 38 to 145 s each on 16 vCPUs (AMD EPYC, Intel Xeon)."]}